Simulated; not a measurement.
{"formula": "FrRa2Zn2F9", "space_group": "R3m", "property": "relaxed structure and formation energy", "method": {"name": "r²SCAN", "program": "dft", "known_error": "On oxides and halides in our tests, it missed measured formation enthalpies by 0.07 eV per atom and volumes by 1% on average."}, "notes": ["A learned potential took the relaxation's first steps, and DFT finished it. No distortion of lower symmetry was looked for, except any that an order of spins or orbitals brings, so the crystal may be unstable against one.", "The values with spin–orbit coupling rest on a further run, with no atom moved. All the others leave it out.", "The hull is built from a list of measured and predicted phases of these elements, in the same method. Most of those were relaxed by a learned potential and then loosely by DFT, which in a few left the potential's cell as it was.", "A label such as Ra1 counts that element's sites, in the structure's order.", "The formation energy is relative to bcc Fr (a calculated form, as the solid has never been made), bcc Ra, hcp Zn and F₂ molecules.", "Our list of phases has no other structure of this formula, so none was compared.", "Nearly all the compounds of Fr and Ra from which the hull is built are copies of like elements' compounds, so a missing competing phase is likelier than usual.", "The gap of a halide in r²SCAN is typically 25 to 35% too narrow, by our tests.", "With spin–orbit coupling a gap in r²SCAN is usually too narrow, so it needn't be nearer the real one than the gap without."], "structure": {"cell": {"a": 5.991, "c": 21.732}, "sites": [["Fr", "3a", 0, 0, 0], ["Ra", "3a", 0, 0, 0.2154], ["Ra", "3a", 0, 0, 0.4235], ["Zn", "3a", 0, 0, 0.6084], ["Zn", "3a", 0, 0, 0.825], ["F", "9b", 0.1595, 0.8405, 0.5444], ["F", "9b", 0.1652, 0.8348, 0.3173], ["F", "9b", 0.1652, 0.8348, 0.7805]], "relaxed_in": "r²SCAN", "before_relaxation": {"source": "a guess, made by putting other elements into another crystal's structure, with its cell estimated from like compounds, by learned potentials and a fit to DFT's volumes", "space_group": "R3m", "cell": {"a": 6.029, "c": 21.517}, "sites": [["Fr", "3a", 0, 0, 0], ["Ra", "3a", 0, 0, 0.2179], ["Ra", "3a", 0, 0, 0.428], ["Zn", "3a", 0, 0, 0.6141], ["Zn", "3a", 0, 0, 0.8264], ["F", "9b", 0.1601, 0.8399, 0.5478], ["F", "9b", 0.165, 0.835, 0.3222], ["F", "9b", 0.1654, 0.8346, 0.7811]]}}, "values": {"formation_energy_eV_per_atom": -3.29, "energy_above_hull_meV_per_atom": 15, "band_gap_eV": 5.47, "gap_is_direct": true, "least_direct_gap_eV": 5.47, "density_g_per_cm3": 7.2, "volume_Å3_per_atom": 16.08, "magnetic_order": "none", "formation_energy_with_spin_orbit_eV_per_atom": -3.288, "band_gap_with_spin_orbit_eV": 5.32, "least_direct_gap_with_spin_orbit_eV": 5.32, "dimensions_of_bonding": 3, "is_polar": true, "nearest_neighbours_Å": {"Zn–F": 1.97, "Ra–F": 2.8, "Fr–F": 3.02}, "neighbours": {"Fr": "12 F (6 at 3.02, 3 at 3.03 and 3 at 3.21 Å) [FrF₁₂ anticuboctahedron]", "Ra1": "12 F (3 at 2.80, 3 at 2.81 and 6 at 3.00 Å) [RaF₁₂ cuboctahedron]", "Ra2": "12 F (3 at 2.87, 6 at 3.04 and 3 at 3.11 Å) [RaF₁₂ anticuboctahedron]", "Zn1 and Zn2": "6 F at 1.97 to 2.16 Å [ZnF₆ octahedron, angles 83 to 100°]", "F1": "2 Zn at 2.14 and 2.16 Å (172° apart), 3 Ra (2 at 3.00 and 1 at 3.11 Å) and 1 Fr at 3.21 Å", "F2": "1 Zn at 1.97 Å, 2 Ra at 2.80 and 2.87 Å and 2 Fr at 3.02 Å", "F3": "1 Zn at 1.97 Å, 3 Ra (1 at 2.81 and 2 at 3.04 Å) and 1 Fr at 3.03 Å"}, "shortest_distances_of_other_pairs_Å": {"Ra–Zn": 3.67, "Fr–Zn": 3.68, "Fr–Ra": 3.98}, "lowest_mixture_of_other_formulas": [{"formula": "Ra2ZnF6", "space_group": "I4/mmm", "share_of_atoms": 0.522, "formation_energy_eV_per_atom": -3.611, "structure_is_by_analogy": true}, {"formula": "Fr4Zn3F10", "space_group": "Cmce", "share_of_atoms": 0.304, "formation_energy_eV_per_atom": -2.773, "structure_is_by_analogy": true}, {"formula": "Ra6Zn7F26", "space_group": "C2/m", "share_of_atoms": 0.174, "formation_energy_eV_per_atom": -3.317, "structure_is_by_analogy": true}], "energy_above_that_mixture_meV_per_atom": 15}, "notes_on_the_results": {"notes": ["Through its 12 F, Ra1 shares faces with 4 Ra and 6 Zn, and corners with 6 Ra. Through its 12 F, Ra2 shares faces with 4 Ra and 4 Zn, and corners with 6 Ra and 3 Zn. Through its 6 F, Zn1 shares faces with 4 Ra, and corners with 3 Ra and 3 Zn (Zn–F–Zn 172°). Through its 6 F, Zn2 shares faces with 6 Ra, and corners with 3 Zn (Zn–F–Zn 172°). That count leaves out Fr.", "The relaxed crystal is itself among the listed phases, one built by analogy with a form of CsBa₂Zn₂F₉.", "Francium and radium have no stable isotopes, so this crystal is radioactive.", "No moments survive from a start with parallel spins.", "The band gap is direct, at Γ."]}, "run_times": {"relaxation_and_ground_state": ["The learned potential PET-MAD, first guess at the structure, which DFT may not use (14 atoms): 17 s on 4 vCPUs (AMD EPYC).", "r²SCAN single point, 3 runs (14 atoms): from 15 s (36 k-points) to 55 s (50 k-points, spin-polarised) on 4 vCPUs (Intel Xeon), summing to 1.9 min.", "r²SCAN relaxation (14 atoms, 50 k-points, 8 steps): 2.1 min on 4 vCPUs (Intel Xeon).", "r²SCAN single point with band energies, 2 runs (14 atoms, 50 k-points): 26 s (bands at 7 k-points) and 47 s (bands at 48 k-points) on 4 vCPUs (Intel Xeon).", "r²SCAN+SOC single point with band energies, 2 runs (14 atoms, 36 k-points): 81 s (bands at 7 k-points) and 3.5 min (with a search for the band edges over many further k-points) on 16 vCPUs (Intel Xeon).", "Together these used 1.7 vCPU-hours."]}}